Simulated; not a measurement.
{"material": "Cmc2₁ MoP₂(010) on Pnma LaAsTe(001)", "family": "metals on semiconductors and insulators", "design": {"substrate": "LaAsTe", "film": "MoP2", "fit": 1}, "method": "One abrupt interface between two stoichiometric slabs in vacuum, at 0 K, with the film strained to the substrate. Indices are on the axes of each space group's standard setting. Each crystal was relaxed beforehand in r²SCAN+rVV10 in VASP. The learned potential PET-MAD ranked its faces and endings, and with D3 chose the arrangement, and but for magnetic metals and some other magnets set the film's thinning and inner displacements and each slab's far face, which DFT holds as they are. r²SCAN+rVV10 in our DFT code (PAW, 480 eV, dipole correction) relaxed up to 6 Å on each side of the interface, and the same atoms of each slab alone, for up to three pairs of endings. The values are those of the pair with the highest work of separation less the cost of its two cuts, which is the potential's less what the bare slabs gain in DFT. Band edges are those of the unstrained bulk crystals in HSE06, plus any spin–orbit shift, lined up by the atoms' potentials in each slab's middle, and followed to the interface along any field there. The spin–orbit shifts of LaAsTe are HSE06's own, on that build. They're how far the whole zone's edges move, against the mean potential, when the coupling is turned on.", "check_against_measurements": {"summary": "The barriers were compared with published measurements on 249 pairs, whatever face was measured and with a pair's two barriers related by its measured gap, and were 0.45 eV off for electrons and 0.53 for holes (root mean square), with the largest misses on wide gaps. Their differences between two substrates under one metal beat predicting none, though for electrons only narrowly without the gaps of over 5 eV, but those between two metals on one substrate didn't: they were 0.44 eV off against 0.38, though 70% of those measured at 0.2 eV or more had the right sign. The works were compared with those of 62 pairs, mostly from liquid drops on ceramics or glass and then raised by 28% (the median by which the solid metals' calculated surface energies exceed their liquids' measured surface tensions), and were 0.76 J/m² too high on average, most of all on nitrides, SiC and diamond, and their differences were worse than predicting none (1.04 against 0.54 J/m²). The dipole is unchecked. Where two metals' barriers were calculated to differ by 0.65 eV or more, the measured difference was typically a third of that, so a ranking of metals is the calculation's, and may not hold in real contacts. The 25 electron barriers that were calculated at 0.6 eV or less, with 1.5 eV or more for holes, were 0.5 eV too low on average. About a fifth of the library was added after this comparison: most of its magnets, ordered alloys and semimetals, every crystal of over 24 atoms, and those with Pr, Nd or a noble gas. Eleven electron barriers with those metals, seven of them Cr's, were then 0.77 eV off, or 0.43 without Cr on BN, which was 2.2 eV too low. Three more were stopped unfinished.", "properties": {"electron barrier": {"bar": "missed, with an error in a change of substrate of 0.63 eV, against a bar of 0.40 and 1.31 for predicting no change", "least_change_taken_as_resolved": "0.65 eV"}, "hole barrier": {"bar": "missed, with an error in a change of substrate of 0.80 eV, against a bar of 0.40 and 1.71 for predicting no change", "least_change_taken_as_resolved": "0.8 eV"}}, "failed": {"a barrier's change between two metals on one substrate": "an error of 0.44 eV, against a bar of 0.40 and 0.38 for predicting no change", "work of separation": "an error in a change of 1.04 J/m², against a bar of 0.45 and 0.54 for predicting no change"}}, "known_limit": "Against measurements of liquid metals on crystals with a gap, this method's works of separation did worse than predicting no change. They are those of ideal, clean faces, and can be many times the measured ones, above all on diamond, SiC and nitrides.", "warnings": ["Nothing tests how far the two crystals would react in time, or whether this interface could be grown. Other faces, endings or oxygen contents can give very different values."], "caution": "Some of these results are doubtful; see the notes after them.", "substrate": {"formula": "LaAsTe", "space_group": "Pnma", "lattice_lengths_A": [7.898, 4.183, 10.36], "face": "(001)", "cells_in_the_ending": 1, "outer_planes_before_relaxing": "LaTe, As at 1.2 Å, As at 2.0 Å", "on_the_relaxed_bare_face": "each element's outermost atom lies at a depth of 0.0 Å for Te, 0.5 Å for La and 1.2 Å for As", "hse06_gap_eV": 0.4, "r2scan_rvv10_gap_without_spin_orbit_coupling_eV": 0.27, "spin_orbit_coupling_included": true, "bare_ionisation_energy_eV": 4.13, "bare_electron_affinity_eV": 3.73}, "film": {"formula": "MoP2", "space_group": "Cmc2_1", "lattice_lengths_A": [3.156, 11.183, 4.99], "face": "(010)", "cells_in_the_ending": 1, "outer_planes_before_relaxing": "P, MoP at 1.3 Å", "on_the_relaxed_bare_face": "each element's outermost atom lies at a depth of 0.0 Å for P and 1.2 Å for Mo", "note": "The lattice lengths are the unstrained crystal's, and the bare levels the strained film's.", "bare_work_function_eV": 4.92}, "fit": "8 cells of MoP₂(010) on 4 of LaAsTe(001), with [20-1] along [010], in 132.2 Å² and 264 atoms; the film is strained by +4.3% and +0.6% in the plane and −0.9% along its normal", "values": {"electron_barrier_eV": 0.27, "hole_barrier_eV": 0.14, "work_of_separation_J_per_m2": 0.87, "shortest_distance_across_A": 2.55, "interface_dipole_eV": 0.92}, "standard_errors": {}, "definitions": {"electron_barrier_eV": "The substrate's conduction edge less the Fermi level.", "hole_barrier_eV": "The Fermi level less the substrate's valence edge.", "work_of_separation_J_per_m2": "The energy to part the interface into two relaxed slabs, with the film still strained.", "shortest_distance_across_A": "The shortest distance between an atom of the substrate and one of the film.", "interface_dipole_eV": "How far joining raises the film's levels against the substrate's, from where a common vacuum level puts them."}, "search": ["the learned potential PET-MAD, with D3's dispersion, relaxed 32 placings, and has a work of separation of 1.11 J/m² for this one", "LaAsTe ends, before relaxing and in one cell of its face, in LaTe, As at 1.2 Å, As at 2.0 Å", "MoP₂ ends, before relaxing and in one cell of its face, in P, MoP at 1.3 Å"], "other_endings": [], "bonding": "shortest distance across 2.55 Å (P–Te, the film's atom first); contacts within 1.17 times their covalent radii and 0.7 Å of both atoms' shortest: P–Te 1.5 per nm² at 2.55–2.56 Å, P–La 6.8 per nm² at 2.80–3.33 Å, Mo–Te 1.5 per nm² at 3.02–3.07 Å, Mo–La 1.5 per nm² at 3.49–3.52 Å", "structure": {"cell_A": [[-8.367, 0.0, 0.0], [-4.183, -15.796, 0.0], [0.0, 0.0, 56.0]], "symbols": "La Te As As Te La La Te As As Te La La Te As As Te La La Te As As Te La La Te As As Te La La Te As As Te La La Te As As Te La La Te As As Te La La Te As As Te La La Te As As Te La La Te As As Te La La Te As As Te La La Te As As Te La La Te As As Te La La Te As As Te La La Te As As Te La La Te As As Te La La Te As As Te La La Te As As Te La La Te As As Te La P Mo P P Mo P P Mo P P Mo P P Mo P P Mo P P Mo P P Mo P P Mo P P Mo P P Mo P P Mo P P Mo P P Mo P P Mo P P Mo P P Mo P P Mo P P Mo P P Mo P P Mo P P Mo P P Mo P P Mo P P Mo P P Mo P P Mo P P Mo P P Mo P P Mo P P Mo P P Mo P P Mo P P Mo P P Mo P P Mo P P Mo P P Mo P P Mo P P Mo P P Mo P P Mo P P Mo P P Mo P P Mo P P Mo P P Mo P P Mo P", "substrate_atoms": 120, "positions_from_the_learned_potential_A": [[-5.22, -2.45, 7.8], [-7.32, -4.64, 7.21], [-5.23, -7.3, 8.43], [-7.32, -0.66, 9.34], [-5.23, -3.37, 10.74], [-7.32, -5.77, 10.49], [-7.32, -1.76, 12.56], [-5.23, -7.17, 12.61], [-7.32, -4.65, 13.77], [-5.23, -3.25, 14.57], [-7.32, -0.73, 15.73], [-5.23, -6.13, 15.79], [-5.23, -2.18, 17.74], [-7.32, -4.68, 17.79], [-5.23, -7.2, 18.95], [-7.32, -0.7, 19.75], [-5.23, -3.22, 20.91], [-7.32, -5.71, 20.97], [-7.32, -1.76, 22.92], [-5.23, -7.17, 22.97], [-7.32, -4.65, 24.13], [-5.23, -3.25, 24.93], [-7.32, -0.73, 26.09], [-5.23, -6.13, 26.15], [-5.22, -2.16, 28.14], [-7.33, -4.67, 28.15], [-5.22, -7.35, 29.21], [-7.31, -0.81, 30.1], [-5.53, -3.59, 31.75], [-7.44, -6.19, 31.24], [-1.04, -2.45, 7.8], [-3.14, -4.64, 7.21], [-9.41, -7.3, 8.43], [-3.14, -0.66, 9.34], [-1.04, -3.37, 10.74], [-3.14, -5.77, 10.49], [-3.14, -1.76, 12.56], [-9.41, -7.17, 12.61], [-3.14, -4.65, 13.77], [-1.05, -3.25, 14.57], [-3.14, -0.73, 15.73], [-9.41, -6.13, 15.79], [-1.05, -2.18, 17.74], [-3.14, -4.68, 17.79], [-9.41, -7.2, 18.95], [-3.14, -0.7, 19.75], [-1.05, -3.22, 20.91], [-3.14, -5.71, 20.97], [-3.14, -1.76, 22.92], [-9.41, -7.17, 22.97], [-3.14, -4.65, 24.13], [-1.05, -3.25, 24.93], [-3.14, -0.73, 26.09], [-9.41, -6.13, 26.15], [-1.04, -2.17, 28.08], [-3.16, -4.59, 28.11], [-9.67, -7.26, 29.3], [-3.14, -0.67, 30.22], [-9.29, -3.51, 31.13], [-3.34, -5.83, 31.14], [-5.22, -10.35, 7.8], [-7.32, -12.54, 7.21], [-5.23, -15.2, 8.43], [-7.32, -8.56, 9.34], [-5.23, -11.27, 10.74], [-7.32, -13.67, 10.49], [-7.32, -9.66, 12.56], [-5.23, -15.07, 12.61], [-7.32, -12.55, 13.77], [-5.23, -11.15, 14.57], [-7.32, -8.63, 15.73], [-5.23, -14.03, 15.79], [-5.23, -10.08, 17.74], [-7.32, -12.58, 17.79], [-5.23, -15.1, 18.95], [-7.32, -8.6, 19.75], [-5.23, -11.12, 20.91], [-7.32, -13.61, 20.97], [-7.32, -9.66, 22.92], [-5.23, -15.07, 22.97], [-7.32, -12.55, 24.13], [-5.23, -11.15, 24.93], [-7.32, -8.63, 26.09], [-5.23, -14.03, 26.15], [-5.14, -10.17, 28.01], [-7.34, -12.5, 28.03], [-5.15, -15.21, 29.4], [-6.95, -8.86, 30.07], [-5.43, -10.53, 31.53], [-7.0, -13.39, 31.05], [-9.4, -10.35, 7.8], [-11.5, -12.54, 7.21], [-9.41, -15.2, 8.43], [-3.14, -8.56, 9.34], [-9.41, -11.27, 10.74], [-11.5, -13.67, 10.49], [-3.14, -9.66, 12.56], [-9.41, -15.07, 12.61], [-11.5, -12.55, 13.77], [-9.41, -11.15, 14.57], [-3.14, -8.63, 15.73], [-9.41, -14.03, 15.79], [-9.41, -10.08, 17.74], [-11.5, -12.58, 17.79], [-9.41, -15.1, 18.95], [-3.14, -8.6, 19.75], [-9.41, -11.12, 20.91], [-11.5, -13.61, 20.97], [-3.14, -9.66, 22.92], [-9.41, -15.07, 22.97], [-11.5, -12.55, 24.13], [-9.41, -11.15, 24.93], [-3.14, -8.63, 26.09], [-9.41, -14.03, 26.15], [-9.41, -10.04, 28.15], [-11.49, -12.64, 28.23], [-9.32, -15.17, 29.39], [-3.15, -8.61, 30.07], [-9.65, -11.35, 31.28], [-11.27, -14.18, 31.7], [-7.2, -4.61, 48.79], [-6.72, -2.55, 47.5], [-6.09, -5.96, 47.45], [-7.65, -4.0, 45.81], [-5.16, -4.51, 45.58], [-5.55, -6.68, 44.4], [-5.81, -3.74, 43.28], [-8.05, -3.51, 42.11], [-4.78, -4.98, 41.83], [-8.96, -4.98, 40.32], [-6.47, -5.49, 40.04], [-4.24, -5.71, 38.87], [-7.12, -4.72, 37.74], [-6.75, -2.55, 36.55], [-6.05, -5.97, 36.32], [-7.7, -4.04, 34.69], [-7.74, -6.5, 34.65], [-5.52, -6.65, 33.36], [-9.81, -6.59, 48.79], [-9.33, -4.52, 47.5], [-8.7, -7.94, 47.45], [-1.9, -5.98, 45.81], [-7.78, -6.48, 45.58], [-8.17, -8.65, 44.4], [-8.42, -5.71, 43.28], [-2.29, -5.49, 42.11], [-7.39, -6.95, 41.83], [-3.21, -6.95, 40.32], [-9.09, -7.46, 40.04], [-6.85, -7.69, 38.87], [-9.73, -6.69, 37.76], [-9.33, -4.51, 36.59], [-8.68, -7.96, 36.35], [-1.83, -5.98, 34.74], [-10.35, -8.45, 34.63], [-8.27, -8.5, 33.31], [-9.29, -12.51, 48.79], [-8.81, -10.44, 47.5], [-8.18, -13.86, 47.45], [-9.75, -11.9, 45.81], [-7.25, -12.4, 45.58], [-7.65, -14.58, 44.4], [-7.9, -11.63, 43.28], [-10.14, -11.41, 42.11], [-6.87, -12.87, 41.83], [-11.05, -12.88, 40.32], [-8.57, -13.39, 40.04], [-6.33, -13.61, 38.87], [-9.21, -12.58, 37.77], [-8.81, -10.42, 36.57], [-8.14, -13.86, 36.39], [-9.7, -11.94, 34.79], [-9.89, -14.39, 34.77], [-7.86, -14.51, 33.46], [-4.06, -8.56, 48.79], [-3.58, -6.5, 47.5], [-2.95, -9.91, 47.45], [-4.52, -7.95, 45.81], [-10.39, -8.46, 45.58], [-10.78, -10.63, 44.4], [-2.67, -7.68, 43.28], [-4.91, -7.46, 42.11], [-10.01, -8.92, 41.83], [-5.83, -8.93, 40.32], [-3.34, -9.44, 40.04], [-9.47, -9.66, 38.87], [-3.98, -8.67, 37.73], [-3.6, -6.48, 36.55], [-2.97, -9.94, 36.28], [-4.49, -8.0, 34.71], [-4.64, -10.48, 34.46], [-10.7, -10.55, 33.45], [-11.9, -14.49, 48.79], [-11.42, -12.42, 47.5], [-6.61, -0.04, 47.45], [-3.99, -13.87, 45.81], [-9.87, -14.38, 45.58], [-6.08, -0.75, 44.4], [-10.51, -13.61, 43.28], [-4.38, -13.39, 42.11], [-9.49, -14.85, 41.83], [-5.3, -14.85, 40.32], [-11.18, -15.36, 40.04], [-8.95, -15.58, 38.87], [-11.84, -14.57, 37.78], [-11.45, -12.39, 36.57], [-6.65, -0.1, 36.4], [-3.97, -13.92, 34.75], [-8.31, -0.57, 34.66], [-6.2, -0.62, 33.4], [-6.67, -10.54, 48.79], [-6.19, -8.47, 47.5], [-5.56, -11.89, 47.45], [-7.13, -9.92, 45.81], [-4.64, -10.43, 45.58], [-5.03, -12.6, 44.4], [-5.28, -9.66, 43.28], [-7.52, -9.44, 42.11], [-4.26, -10.9, 41.83], [-8.44, -10.9, 40.32], [-5.95, -11.41, 40.04], [-3.72, -11.63, 38.87], [-6.58, -10.62, 37.73], [-6.19, -8.48, 36.55], [-5.53, -11.87, 36.29], [-7.16, -9.89, 34.67], [-7.25, -12.42, 34.66], [-5.13, -12.69, 33.35], [-1.97, -0.67, 48.79], [-5.67, -14.39, 47.5], [-0.86, -2.01, 47.45], [-2.42, -0.05, 45.81], [-8.3, -0.56, 45.58], [-8.69, -2.73, 44.4], [-4.76, -15.58, 43.28], [-7.0, -15.36, 42.11], [-7.92, -1.03, 41.83], [-3.73, -1.03, 40.32], [-1.24, -1.54, 40.04], [-7.38, -1.76, 38.87], [-1.9, -0.74, 37.77], [-5.69, -14.37, 36.58], [-0.85, -2.04, 36.39], [-2.44, -0.02, 34.74], [-2.57, -2.49, 34.75], [-8.89, -2.63, 33.46], [-4.58, -2.64, 48.79], [-4.1, -0.57, 47.5], [-3.47, -3.99, 47.45], [-5.04, -2.03, 45.81], [-2.55, -2.53, 45.58], [-2.94, -4.7, 44.4], [-3.19, -1.76, 43.28], [-5.43, -1.54, 42.11], [-2.16, -3.0, 41.83], [-6.35, -3.0, 40.32], [-3.86, -3.51, 40.04], [-1.63, -3.74, 38.87], [-4.53, -2.73, 37.76], [-4.13, -0.54, 36.6], [-3.53, -4.02, 36.34], [-5.07, -1.96, 34.74], [-5.18, -4.47, 34.54], [-2.92, -4.5, 33.53]], "relaxed_positions_A": [[-5.22, -2.45, 7.8], [-7.32, -4.64, 7.21], [-5.23, -7.3, 8.43], [-7.32, -0.66, 9.34], [-5.23, -3.37, 10.74], [-7.32, -5.77, 10.49], [-7.32, -1.76, 12.56], [-5.23, -7.17, 12.61], [-7.32, -4.65, 13.77], [-5.23, -3.25, 14.57], [-7.32, -0.73, 15.73], [-5.23, -6.13, 15.79], [-5.23, -2.18, 17.74], [-7.32, -4.68, 17.79], [-5.23, -7.2, 18.95], [-7.32, -0.7, 19.75], [-5.23, -3.22, 20.91], [-7.32, -5.71, 20.97], [-7.32, -1.76, 22.92], [-5.23, -7.17, 22.97], [-7.32, -4.65, 24.13], [-5.23, -3.25, 24.93], [-7.32, -0.73, 26.09], [-5.23, -6.13, 26.15], [-5.23, -2.18, 28.13], [-7.32, -4.66, 28.14], [-5.23, -7.36, 29.18], [-7.29, -0.84, 30.11], [-5.54, -3.54, 31.71], [-7.43, -6.18, 31.18], [-1.04, -2.45, 7.8], [-3.14, -4.64, 7.21], [-9.41, -7.3, 8.43], [-3.14, -0.66, 9.34], [-1.04, -3.37, 10.74], [-3.14, -5.77, 10.49], [-3.14, -1.76, 12.56], [-9.41, -7.17, 12.61], [-3.14, -4.65, 13.77], [-1.05, -3.25, 14.57], [-3.14, -0.73, 15.73], [-9.41, -6.13, 15.79], [-1.05, -2.18, 17.74], [-3.14, -4.68, 17.79], [-9.41, -7.2, 18.95], [-3.14, -0.7, 19.75], [-1.05, -3.22, 20.91], [-3.14, -5.71, 20.97], [-3.14, -1.76, 22.92], [-9.41, -7.17, 22.97], [-3.14, -4.65, 24.13], [-1.05, -3.25, 24.93], [-3.14, -0.73, 26.09], [-9.41, -6.13, 26.15], [-1.04, -2.18, 28.06], [-3.16, -4.58, 28.08], [-9.66, -7.25, 29.25], [-3.1, -0.7, 30.25], [-9.29, -3.53, 31.11], [-3.33, -5.78, 31.08], [-5.22, -10.35, 7.8], [-7.32, -12.54, 7.21], [-5.23, -15.2, 8.43], [-7.32, -8.56, 9.34], [-5.23, -11.27, 10.74], [-7.32, -13.67, 10.49], [-7.32, -9.66, 12.56], [-5.23, -15.07, 12.61], [-7.32, -12.55, 13.77], [-5.23, -11.15, 14.57], [-7.32, -8.63, 15.73], [-5.23, -14.03, 15.79], [-5.23, -10.08, 17.74], [-7.32, -12.58, 17.79], [-5.23, -15.1, 18.95], [-7.32, -8.6, 19.75], [-5.23, -11.12, 20.91], [-7.32, -13.61, 20.97], [-7.32, -9.66, 22.92], [-5.23, -15.07, 22.97], [-7.32, -12.55, 24.13], [-5.23, -11.15, 24.93], [-7.32, -8.63, 26.09], [-5.23, -14.03, 26.15], [-5.14, -10.17, 27.99], [-7.34, -12.51, 28.05], [-5.16, -15.2, 29.36], [-6.97, -8.91, 30.05], [-5.43, -10.5, 31.52], [-7.01, -13.41, 31.08], [-9.4, -10.35, 7.8], [-11.5, -12.54, 7.21], [-9.41, -15.2, 8.43], [-3.14, -8.56, 9.34], [-9.41, -11.27, 10.74], [-11.5, -13.67, 10.49], [-3.14, -9.66, 12.56], [-9.41, -15.07, 12.61], [-11.5, -12.55, 13.77], [-9.41, -11.15, 14.57], [-3.14, -8.63, 15.73], [-9.41, -14.03, 15.79], [-9.41, -10.08, 17.74], [-11.5, -12.58, 17.79], [-9.41, -15.1, 18.95], [-3.14, -8.6, 19.75], [-9.41, -11.12, 20.91], [-11.5, -13.61, 20.97], [-3.14, -9.66, 22.92], [-9.41, -15.07, 22.97], [-11.5, -12.55, 24.13], [-9.41, -11.15, 24.93], [-3.14, -8.63, 26.09], [-9.41, -14.03, 26.15], [-9.41, -10.05, 28.13], [-11.48, -12.66, 28.26], [-9.31, -15.16, 29.37], [-3.16, -8.62, 30.06], [-9.64, -11.34, 31.31], [-11.33, -14.11, 31.62], [-7.19, -4.6, 48.83], [-6.71, -2.53, 47.54], [-6.08, -5.95, 47.49], [-7.65, -3.99, 45.85], [-5.16, -4.5, 45.61], [-5.55, -6.67, 44.44], [-5.8, -3.72, 43.32], [-8.04, -3.5, 42.15], [-4.77, -4.96, 41.86], [-8.96, -4.97, 40.36], [-6.47, -5.48, 40.07], [-4.23, -5.7, 38.9], [-7.12, -4.71, 37.77], [-6.75, -2.52, 36.56], [-6.07, -5.95, 36.35], [-7.69, -3.99, 34.71], [-7.76, -6.47, 34.67], [-5.53, -6.6, 33.37], [-9.8, -6.58, 48.83], [-9.33, -4.51, 47.54], [-8.7, -7.93, 47.49], [-1.9, -5.96, 45.85], [-7.77, -6.47, 45.61], [-8.16, -8.64, 44.44], [-8.42, -5.7, 43.32], [-2.29, -5.48, 42.15], [-7.39, -6.94, 41.86], [-3.21, -6.94, 40.36], [-9.08, -7.45, 40.07], [-6.85, -7.67, 38.9], [-9.73, -6.67, 37.79], [-9.35, -4.49, 36.58], [-8.69, -7.94, 36.39], [-1.87, -5.94, 34.79], [-10.35, -8.42, 34.63], [-8.26, -8.48, 33.31], [-9.28, -12.5, 48.83], [-8.8, -10.43, 47.54], [-8.17, -13.85, 47.49], [-9.74, -11.89, 45.85], [-7.25, -12.39, 45.61], [-7.64, -14.56, 44.44], [-7.89, -11.62, 43.32], [-10.13, -11.4, 42.15], [-6.87, -12.86, 41.86], [-11.05, -12.86, 40.36], [-8.56, -13.37, 40.07], [-6.33, -13.6, 38.9], [-9.22, -12.56, 37.81], [-8.83, -10.4, 36.58], [-8.14, -13.83, 36.43], [-9.75, -11.9, 34.81], [-9.9, -14.35, 34.79], [-7.89, -14.56, 33.49], [-4.05, -8.55, 48.83], [-3.57, -6.48, 47.54], [-2.94, -9.9, 47.49], [-4.51, -7.94, 45.85], [-10.39, -8.44, 45.61], [-10.78, -10.62, 44.44], [-2.66, -7.67, 43.32], [-4.9, -7.45, 42.15], [-10.0, -8.91, 41.86], [-5.82, -8.92, 40.36], [-3.33, -9.43, 40.07], [-9.46, -9.65, 38.9], [-3.98, -8.64, 37.77], [-3.6, -6.45, 36.58], [-2.99, -9.9, 36.31], [-4.53, -7.94, 34.74], [-4.65, -10.44, 34.49], [-10.71, -10.5, 33.46], [-11.9, -14.48, 48.83], [-11.42, -12.41, 47.54], [-6.6, -0.03, 47.49], [-3.99, -13.86, 45.85], [-9.86, -14.37, 45.61], [-6.07, -0.74, 44.44], [-10.51, -13.6, 43.32], [-4.38, -13.37, 42.15], [-9.48, -14.84, 41.86], [-5.3, -14.84, 40.36], [-11.17, -15.35, 40.07], [-8.94, -15.57, 38.9], [-11.84, -14.55, 37.81], [-11.46, -12.37, 36.58], [-6.63, -0.06, 36.44], [-3.99, -13.89, 34.78], [-8.32, -0.55, 34.71], [-6.2, -0.58, 33.4], [-6.67, -10.53, 48.83], [-6.19, -8.46, 47.54], [-5.56, -11.88, 47.49], [-7.13, -9.91, 45.85], [-4.63, -10.42, 45.61], [-5.03, -12.59, 44.44], [-5.28, -9.65, 43.32], [-7.52, -9.42, 42.15], [-4.25, -10.89, 41.86], [-8.43, -10.89, 40.36], [-5.95, -11.4, 40.07], [-3.71, -11.62, 38.9], [-6.59, -10.62, 37.77], [-6.2, -8.45, 36.57], [-5.57, -11.85, 36.32], [-7.17, -9.85, 34.71], [-7.28, -12.42, 34.64], [-5.14, -12.69, 33.37], [-1.96, -0.65, 48.83], [-5.67, -14.38, 47.54], [-0.85, -2.0, 47.49], [-2.42, -0.04, 45.85], [-8.3, -0.55, 45.61], [-8.69, -2.72, 44.44], [-4.76, -15.57, 43.32], [-6.99, -15.35, 42.15], [-7.91, -1.02, 41.86], [-3.73, -1.02, 40.36], [-1.24, -1.53, 40.07], [-7.37, -1.75, 38.9], [-1.89, -0.73, 37.81], [-5.7, -14.35, 36.6], [-0.88, -2.01, 36.41], [-2.43, 0.02, 34.79], [-2.56, -2.46, 34.73], [-8.85, -2.59, 33.46], [-4.58, -2.63, 48.83], [-4.1, -0.56, 47.54], [-3.47, -3.98, 47.49], [-5.03, -2.02, 45.85], [-2.54, -2.52, 45.61], [-2.93, -4.69, 44.44], [-3.19, -1.75, 43.32], [-5.42, -1.53, 42.15], [-2.16, -2.99, 41.86], [-6.34, -2.99, 40.36], [-3.85, -3.5, 40.07], [-1.62, -3.73, 38.9], [-4.52, -2.71, 37.79], [-4.14, -0.52, 36.62], [-3.53, -3.98, 36.37], [-5.09, -1.91, 34.77], [-5.17, -4.44, 34.57], [-2.92, -4.5, 33.53]], "largest_force_eV_per_A": 0.033}, "notes_on_the_results": {"warnings": ["The comparison with measurements had no search of the whole zone, and took every spin–orbit shift from r²SCAN, so it doesn't test how the edges of LaAsTe are found here."]}, "run_times": ["structure search with the learned potential PET-MAD and D3 (264 atoms): 447 s on 16 vCPUs (AMD EPYC).", "r²SCAN+rVV10 potentials and edges of a bulk crystal in our DFT code (12 atoms): 10 s on 16 vCPUs (Intel Xeon).", "HSE06 band edges of a bulk crystal in our DFT code (12 atoms): 24 s on 16 vCPUs (AMD EPYC).", "r²SCAN+rVV10 relaxation of a slab in our DFT code, 3 runs (120 to 264 atoms): 141 to 1,532 s each on 16 vCPUs (AMD EPYC).", "r²SCAN+rVV10 single point of a slab in our DFT code (264 atoms): 513 s on 60 vCPUs (Intel Xeon).", "r²SCAN+rVV10 single point of a slab in our DFT code, 2 runs (120 to 144 atoms): 64 to 155 s each on 16 vCPUs (AMD EPYC).", "HSE06 band edges of LaAsTe, at listed points and over the zone, in our DFT code (12 atoms): 36 s on 16 vCPUs (AMD EPYC).", "HSE06 band edges of LaAsTe over the zone, without and with spin–orbit coupling, each started from r²SCAN, in our DFT code (12 atoms): 912 s on 16 vCPUs (Intel Xeon)."]}